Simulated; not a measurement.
{"material": "R-3m NaScO₂(0001) on R-3m SrCN₂(01-12)", "family": "junctions of semiconductors and insulators", "design": {"substrate": "SrCN2", "film": "NaScO2", "fit": 1}, "method": "One abrupt interface between two stoichiometric slabs in vacuum, at 0 K, with the film strained to the substrate. Indices are on the axes of each space group's standard setting. Each crystal was relaxed beforehand in r²SCAN+rVV10 in VASP. The learned potential PET-MAD ranked its faces and endings, and with D3 chose the arrangement, and but for magnetic metals and some other magnets set the film's thinning and inner displacements and each slab's far face, which DFT holds as they are. r²SCAN+rVV10 in our DFT code (PAW, 480 eV, dipole correction) relaxed up to 6 Å on each side of the interface, and the same atoms of each slab alone, for up to three pairs of endings. The values are those of the pair with the highest work of separation less the cost of its two cuts, which is the potential's less what the bare slabs gain in DFT. Band edges are those of the unstrained bulk crystals in HSE06, plus any spin–orbit shift from r²SCAN in VASP, lined up by the atoms' potentials in each slab's middle, and followed to the interface along any field there.", "check_against_measurements": {"summary": "The valence offsets were compared with published measurements on 103 pairs, whatever face was measured, and the conduction offsets on 40, many of them derived from measured gaps. They were 0.91 and 0.93 eV off (root mean square). Half of the valence offsets were within 0.38 eV, but 19 missed by over 1 eV, and the worst by 3.9 eV. Sorted afterwards, those with a face that is said to be made neutral by a partly filled plane, or with a warning of a field, did no better than predicting no change, and those with a gap of over 6 eV were about 1.2 eV off. The work and the dipole are unchecked. About a fifth of the library was added after this comparison: most of its magnets, ordered alloys and semimetals, every crystal of over 24 atoms, and those with Pr, Nd or a noble gas.", "properties": {"valence offset": {"bar": "missed, with a mean error in a change of 0.92 eV, against a bar of 0.35 and 1.76 for predicting no change", "least_change_taken_as_resolved": "0.95 eV"}, "conduction offset": {"bar": "missed, with a mean error in a change of 0.70 eV, against a bar of 0.35 and 1.42 for predicting no change", "least_change_taken_as_resolved": "0.95 eV"}}}, "known_limit": "Our DFT code often warns that a k-mesh, which is shifted off Γ, lacks the crystal's symmetry. For 107 bulk crystals with that warning, the HSE06 gaps were within 0.1 eV of VASP's. Its effect on the slabs is untested.", "warnings": ["Nothing tests how far the two crystals would react in time, or whether this interface could be grown. Other faces, endings or oxygen contents can give very different values."], "caution": "Some of these results are doubtful; see the notes after them.", "substrate": {"formula": "SrCN2", "space_group": "R-3m", "lattice_lengths_A": [3.952, 3.952, 15.122], "face": "(01-12)", "cells_in_the_ending": 1, "outer_planes_before_relaxing": "N, SrC at 0.5 Å, N at 1.0 Å", "on_the_relaxed_bare_face": "each element's outermost atom lies at a depth of 0.0 Å for N, 0.4 Å for C and 0.4 Å for Sr", "hse06_gap_eV": 4.41, "r2scan_rvv10_gap_without_spin_orbit_coupling_eV": 3.46, "spin_orbit_coupling_included": true, "bare_ionisation_energy_eV": 5.08, "bare_electron_affinity_eV": 0.68}, "film": {"formula": "NaScO2", "space_group": "R-3m", "lattice_lengths_A": [3.155, 3.155, 16.061], "face": "(0001)", "cells_in_the_ending": 2, "outer_planes_before_relaxing": "Na, O₂ at 1.6 Å, Sc₂ at 2.7 Å", "on_the_relaxed_bare_face": "each element's outermost atom lies at a depth of 0.0 Å for Na, 1.2 Å for O and 2.3 Å for Sc", "note": "The lattice lengths are the unstrained crystal's, and the bare levels the strained film's.", "hse06_gap_eV": 5.79, "r2scan_rvv10_gap_without_spin_orbit_coupling_eV": 4.54, "spin_orbit_coupling_included": false, "bare_ionisation_energy_eV": 3.01, "bare_electron_affinity_eV": -2.78}, "fit": "10 cells of NaScO₂(0001) on 4 of SrCN₂(01-12), with [1-100] along [01-1-1], in 87.5 Å² and 256 atoms; the film is strained by +1.2% and +0.2% in the plane and −0.3% along its normal", "values": {"valence_offset_eV": -0.32, "conduction_offset_eV": 1.06, "work_of_separation_J_per_m2": 0.77, "shortest_distance_across_A": 2.32, "interface_dipole_eV": -2.39, "alignment": "straddling (type I), with the lower conduction edge in SrCN₂ and the higher valence edge in SrCN₂"}, "standard_errors": {}, "definitions": {"valence_offset_eV": "The film's valence edge less the substrate's.", "conduction_offset_eV": "The film's conduction edge less the substrate's.", "work_of_separation_J_per_m2": "The energy to part the interface into two relaxed slabs, with the film still strained.", "shortest_distance_across_A": "The shortest distance between an atom of the substrate and one of the film.", "interface_dipole_eV": "How far joining raises the film's levels against the substrate's, from where a common vacuum level puts them."}, "search": ["the learned potential PET-MAD, with D3's dispersion, relaxed 32 placings, and has a work of separation of 0.90 J/m² for this one", "SrCN₂ ends, before relaxing and in one cell of its face, in N, SrC at 0.5 Å, N at 1.0 Å", "NaScO₂(0001) is made neutral by a partly filled outer plane, and ends, before relaxing and in 2 cells of its face, in Na, O₂ at 1.6 Å, Sc₂ at 2.7 Å"], "other_endings": [], "bonding": "shortest distance across 2.32 Å (Na–C, the film's atom first); contacts within 1.17 times their covalent radii and 0.7 Å of both atoms' shortest: Na–C 5.7 per nm² at 2.32–2.56 Å, Na–N 6.9 per nm² at 2.36–2.76 Å, O–Sr 2.3 per nm² at 3.03–3.05 Å, Na–Sr 2.3 per nm² at 3.10–3.12 Å", "structure": {"cell_A": [[0.0, 5.533, 0.0], [-15.809, 0.0, 0.0], [0.0, 0.0, 51.84]], "symbols": "N Sr C N N Sr C N N Sr C N N Sr C N N Sr C N N Sr C N N Sr C N N Sr C N N Sr C N N Sr C N N Sr C N N Sr C N N Sr C N N Sr C N N Sr C N N Sr C N N Sr C N N Sr C N N Sr C N N Sr C N N Sr C N N Sr C N N Sr C N N Sr C N Na O O Sc Sc O O Na Na O O Sc Sc O O Na Na O O Sc Sc O O Na Na O O Sc Sc O O Na Na O O Sc Sc O O Na Na O O Sc Sc O O Na Na O O Sc Sc O O Na Na O O Sc Sc O O Na Na O O Sc Sc O O Na Na O O Sc Sc O O Na Na O O Sc Sc O O Na Na O O Sc Sc O O Na Na O O Sc Sc O O Na Na O O Sc Sc O O Na Na O O Sc Sc O O Na Na O O Sc Sc O O Na Na O O Sc Sc O O Na Na O O Sc Sc O O Na Na O O Sc Sc O O Na Na O O Sc Sc O O Na", "substrate_atoms": 96, "positions_from_the_learned_potential_A": [[-7.9, 2.3, 6.59], [-9.88, 3.84, 6.99], [-11.85, 1.14, 6.95], [-11.85, 5.49, 7.33], [-9.88, 3.76, 9.55], [-11.86, 5.4, 9.99], [-9.88, 2.62, 10.03], [-9.88, 1.5, 10.51], [-7.9, 5.19, 12.62], [-9.88, 1.3, 13.13], [-11.86, 4.07, 13.13], [-11.86, 2.94, 13.64], [-9.88, 1.07, 15.74], [-11.86, 2.71, 16.25], [-9.88, 5.48, 16.25], [-9.88, 4.35, 16.76], [-7.92, 2.56, 18.91], [-9.88, 4.26, 19.33], [-11.87, 1.44, 19.41], [-11.89, 0.31, 19.9], [-9.88, 4.07, 21.97], [-11.88, 0.09, 22.47], [-9.88, 2.85, 22.13], [-9.88, 1.66, 22.4], [-3.95, 2.3, 6.59], [-5.93, 3.84, 6.99], [-7.9, 1.14, 6.95], [-7.9, 5.49, 7.33], [-5.93, 3.76, 9.55], [-7.9, 5.4, 9.99], [-5.93, 2.62, 10.03], [-5.93, 1.5, 10.51], [-3.95, 5.19, 12.62], [-5.93, 1.3, 13.13], [-7.9, 4.07, 13.13], [-7.9, 2.94, 13.64], [-5.93, 1.07, 15.74], [-7.9, 2.71, 16.25], [-5.93, 5.48, 16.25], [-5.93, 4.35, 16.76], [-3.96, 2.51, 18.92], [-5.92, 4.22, 19.34], [-7.9, 1.44, 19.41], [-7.87, 0.31, 19.89], [-5.94, 4.02, 21.98], [-7.89, 0.09, 22.47], [-5.86, 2.82, 22.24], [-5.82, 1.65, 22.59], [-15.81, 2.3, 6.59], [-1.97, 3.84, 6.99], [-3.95, 1.14, 6.95], [-3.95, 5.49, 7.33], [-1.98, 3.76, 9.55], [-3.95, 5.4, 9.99], [-1.98, 2.62, 10.03], [-1.98, 1.5, 10.51], [-0.0, 5.19, 12.62], [-1.98, 1.3, 13.13], [-3.95, 4.07, 13.13], [-3.95, 2.94, 13.64], [-1.98, 1.07, 15.74], [-3.95, 2.71, 16.25], [-1.98, 5.48, 16.25], [-1.98, 4.35, 16.76], [-15.8, 2.52, 18.92], [-1.98, 4.19, 19.35], [-3.95, 1.4, 19.44], [-3.93, 0.28, 19.96], [-1.98, 3.97, 21.99], [-3.94, 0.0, 22.56], [-1.99, 2.78, 22.32], [-2.0, 1.63, 22.72], [-11.85, 2.3, 6.59], [-13.83, 3.84, 6.99], [-15.81, 1.14, 6.95], [-15.81, 5.49, 7.33], [-13.83, 3.76, 9.55], [-15.81, 5.4, 9.99], [-13.83, 2.62, 10.03], [-13.83, 1.5, 10.51], [-11.86, 5.19, 12.62], [-13.83, 1.3, 13.13], [0.0, 4.07, 13.13], [-15.81, 2.94, 13.64], [-13.83, 1.07, 15.74], [0.0, 2.71, 16.25], [-13.83, 5.48, 16.25], [-13.83, 4.35, 16.76], [-11.85, 2.56, 18.92], [-13.85, 4.23, 19.34], [-0.02, 1.4, 19.44], [-0.03, 0.28, 19.95], [-13.83, 4.03, 21.99], [-0.02, 0.01, 22.55], [-13.9, 2.82, 22.22], [-13.95, 1.65, 22.56], [-5.18, 3.67, 45.25], [-5.19, 5.41, 43.85], [-3.61, 2.73, 43.95], [-5.19, 1.73, 42.9], [-3.61, 4.54, 42.77], [-5.19, 3.58, 41.72], [-3.61, 0.86, 41.75], [-3.61, 2.67, 40.2], [-5.19, 5.45, 40.17], [-3.61, 4.53, 38.61], [-5.19, 1.76, 38.61], [-3.61, 0.84, 37.51], [-5.19, 3.6, 37.51], [-3.61, 2.68, 36.4], [-5.19, 5.45, 36.4], [-5.19, 1.76, 34.84], [-3.61, 4.52, 34.84], [-5.19, 3.6, 33.27], [-3.61, 0.84, 33.27], [-5.19, 5.45, 32.17], [-3.61, 2.68, 32.17], [-5.19, 1.76, 31.06], [-3.61, 4.52, 31.06], [-3.6, 0.83, 29.47], [-5.18, 3.61, 29.46], [-3.6, 2.67, 27.93], [-5.18, 5.44, 27.92], [-3.6, 4.54, 26.76], [-5.18, 1.74, 26.87], [-3.63, 0.84, 25.74], [-5.17, 3.57, 25.74], [-3.61, 2.61, 24.36], [-8.35, 3.67, 45.25], [-8.35, 5.41, 43.85], [-6.77, 2.73, 43.95], [-8.35, 1.73, 42.9], [-6.77, 4.54, 42.77], [-8.35, 3.58, 41.72], [-6.77, 0.86, 41.75], [-6.77, 2.67, 40.2], [-8.35, 5.45, 40.17], [-6.77, 4.53, 38.61], [-8.35, 1.76, 38.61], [-6.77, 0.84, 37.51], [-8.35, 3.6, 37.51], [-6.77, 2.68, 36.4], [-8.35, 5.45, 36.4], [-8.35, 1.76, 34.84], [-6.77, 4.52, 34.84], [-8.35, 3.6, 33.27], [-6.77, 0.84, 33.27], [-8.35, 5.45, 32.17], [-6.77, 2.68, 32.17], [-8.35, 1.76, 31.06], [-6.77, 4.52, 31.06], [-6.76, 0.83, 29.49], [-8.35, 3.62, 29.48], [-6.76, 2.7, 27.95], [-8.34, 5.44, 27.95], [-6.76, 4.57, 26.79], [-8.35, 1.75, 26.91], [-6.79, 0.87, 25.81], [-8.34, 3.6, 25.74], [-6.75, 2.67, 24.47], [-11.51, 3.67, 45.25], [-11.51, 5.41, 43.85], [-9.93, 2.73, 43.95], [-11.51, 1.73, 42.9], [-9.93, 4.54, 42.77], [-11.51, 3.58, 41.72], [-9.93, 0.86, 41.75], [-9.93, 2.67, 40.2], [-11.51, 5.45, 40.17], [-9.93, 4.53, 38.61], [-11.51, 1.76, 38.61], [-9.93, 0.84, 37.51], [-11.51, 3.6, 37.51], [-9.93, 2.68, 36.4], [-11.51, 5.45, 36.4], [-11.51, 1.76, 34.84], [-9.93, 4.52, 34.84], [-11.51, 3.6, 33.27], [-9.93, 0.84, 33.27], [-11.51, 5.45, 32.17], [-9.93, 2.68, 32.17], [-11.51, 1.76, 31.06], [-9.93, 4.52, 31.06], [-9.93, 0.83, 29.5], [-11.52, 3.62, 29.48], [-9.93, 2.72, 27.97], [-11.52, 5.44, 27.95], [-9.93, 4.58, 26.8], [-11.51, 1.76, 26.91], [-9.93, 0.88, 25.84], [-11.52, 3.6, 25.74], [-9.93, 2.66, 24.5], [-14.67, 3.67, 45.25], [-14.67, 5.41, 43.85], [-13.09, 2.73, 43.95], [-14.67, 1.73, 42.9], [-13.09, 4.54, 42.77], [-14.67, 3.58, 41.72], [-13.09, 0.86, 41.75], [-13.09, 2.67, 40.2], [-14.67, 5.45, 40.17], [-13.09, 4.53, 38.61], [-14.67, 1.76, 38.61], [-13.09, 0.84, 37.51], [-14.67, 3.6, 37.51], [-13.09, 2.68, 36.4], [-14.67, 5.45, 36.4], [-14.67, 1.76, 34.84], [-13.09, 4.52, 34.84], [-14.67, 3.6, 33.27], [-13.09, 0.84, 33.27], [-14.67, 5.45, 32.17], [-13.09, 2.68, 32.17], [-14.67, 1.76, 31.06], [-13.09, 4.52, 31.06], [-13.1, 0.83, 29.49], [-14.68, 3.61, 29.46], [-13.1, 2.7, 27.95], [-14.68, 5.44, 27.93], [-13.1, 4.57, 26.79], [-14.68, 1.74, 26.87], [-13.07, 0.87, 25.82], [-14.69, 3.58, 25.74], [-13.11, 2.66, 24.48], [-2.02, 3.67, 45.25], [-2.03, 5.41, 43.85], [-0.44, 2.73, 43.95], [-2.03, 1.73, 42.9], [-0.45, 4.54, 42.77], [-2.03, 3.58, 41.72], [-0.44, 0.86, 41.75], [-0.45, 2.67, 40.2], [-2.03, 5.45, 40.17], [-0.45, 4.53, 38.61], [-2.03, 1.76, 38.61], [-0.45, 0.84, 37.51], [-2.03, 3.6, 37.51], [-0.45, 2.68, 36.4], [-2.03, 5.45, 36.4], [-2.03, 1.76, 34.84], [-0.45, 4.52, 34.84], [-2.03, 3.6, 33.27], [-0.45, 0.84, 33.27], [-2.03, 5.45, 32.17], [-0.45, 2.68, 32.17], [-2.03, 1.76, 31.06], [-0.45, 4.52, 31.06], [-0.45, 0.83, 29.48], [-2.03, 3.61, 29.45], [-0.45, 2.68, 27.93], [-2.03, 5.43, 27.91], [-0.45, 4.55, 26.76], [-2.03, 1.74, 26.83], [-0.42, 0.85, 25.75], [-2.03, 3.56, 25.73], [-0.45, 2.62, 24.37]], "relaxed_positions_A": [[-7.9, 2.3, 6.59], [-9.88, 3.84, 6.99], [-11.85, 1.14, 6.95], [-11.85, 5.49, 7.33], [-9.88, 3.76, 9.55], [-11.86, 5.4, 9.99], [-9.88, 2.62, 10.03], [-9.88, 1.5, 10.51], [-7.9, 5.19, 12.62], [-9.88, 1.3, 13.13], [-11.86, 4.07, 13.13], [-11.86, 2.94, 13.64], [-9.88, 1.07, 15.74], [-11.86, 2.71, 16.25], [-9.88, 5.48, 16.25], [-9.88, 4.35, 16.76], [-7.92, 2.53, 18.9], [-9.88, 4.25, 19.33], [-11.87, 1.41, 19.4], [-11.89, 0.28, 19.89], [-9.88, 4.04, 21.96], [-11.87, 0.06, 22.51], [-9.87, 2.81, 22.04], [-9.87, 1.61, 22.24], [-3.95, 2.3, 6.59], [-5.93, 3.84, 6.99], [-7.9, 1.14, 6.95], [-7.9, 5.49, 7.33], [-5.93, 3.76, 9.55], [-7.9, 5.4, 9.99], [-5.93, 2.62, 10.03], [-5.93, 1.5, 10.51], [-3.95, 5.19, 12.62], [-5.93, 1.3, 13.13], [-7.9, 4.07, 13.13], [-7.9, 2.94, 13.64], [-5.93, 1.07, 15.74], [-7.9, 2.71, 16.25], [-5.93, 5.48, 16.25], [-5.93, 4.35, 16.76], [-3.96, 2.47, 18.91], [-5.91, 4.2, 19.34], [-7.89, 1.41, 19.4], [-7.86, 0.28, 19.9], [-5.96, 3.98, 21.96], [-7.88, 0.05, 22.53], [-5.84, 2.77, 22.14], [-5.76, 1.59, 22.45], [-15.81, 2.3, 6.59], [-1.97, 3.84, 6.99], [-3.95, 1.14, 6.95], [-3.95, 5.49, 7.33], [-1.98, 3.76, 9.55], [-3.95, 5.4, 9.99], [-1.98, 2.62, 10.03], [-1.98, 1.5, 10.51], [0.0, 5.19, 12.62], [-1.98, 1.3, 13.13], [-3.95, 4.07, 13.13], [-3.95, 2.94, 13.64], [-1.98, 1.07, 15.74], [-3.95, 2.71, 16.25], [-1.98, 5.48, 16.25], [-1.98, 4.35, 16.76], [-15.8, 2.48, 18.9], [-1.98, 4.16, 19.36], [-3.94, 1.35, 19.43], [-3.92, 0.24, 19.95], [-1.97, 3.91, 21.97], [-3.94, -0.09, 22.65], [-1.98, 2.7, 22.22], [-1.99, 1.54, 22.58], [-11.85, 2.3, 6.59], [-13.83, 3.84, 6.99], [-15.81, 1.14, 6.95], [-15.81, 5.49, 7.33], [-13.83, 3.76, 9.55], [-15.81, 5.4, 9.99], [-13.83, 2.62, 10.03], [-13.83, 1.5, 10.51], [-11.86, 5.19, 12.62], [-13.83, 1.3, 13.13], [0.0, 4.07, 13.13], [-15.81, 2.94, 13.64], [-13.83, 1.07, 15.74], [0.0, 2.71, 16.25], [-13.83, 5.48, 16.25], [-13.83, 4.35, 16.76], [-11.85, 2.54, 18.9], [-13.85, 4.21, 19.34], [-0.01, 1.36, 19.43], [-0.04, 0.24, 19.95], [-13.8, 3.99, 21.96], [-0.02, -0.06, 22.64], [-13.92, 2.77, 22.12], [-13.99, 1.59, 22.4], [-5.19, 3.65, 45.09], [-5.19, 5.39, 43.7], [-3.61, 2.71, 43.8], [-5.19, 1.71, 42.74], [-3.61, 4.52, 42.61], [-5.19, 3.56, 41.56], [-3.61, 0.84, 41.59], [-3.61, 2.65, 40.04], [-5.19, 5.43, 40.02], [-3.61, 4.5, 38.45], [-5.19, 1.74, 38.45], [-3.61, 0.82, 37.35], [-5.19, 3.58, 37.35], [-3.61, 2.66, 36.25], [-5.19, 5.43, 36.25], [-5.19, 1.74, 34.68], [-3.61, 4.5, 34.68], [-5.19, 3.58, 33.11], [-3.61, 0.82, 33.11], [-5.19, 5.43, 32.01], [-3.61, 2.66, 32.01], [-5.19, 1.74, 30.91], [-3.61, 4.5, 30.91], [-3.6, 0.81, 29.32], [-5.18, 3.59, 29.31], [-3.6, 2.65, 27.73], [-5.18, 5.42, 27.73], [-3.61, 4.51, 26.59], [-5.19, 1.72, 26.68], [-3.63, 0.8, 25.53], [-5.17, 3.56, 25.54], [-3.62, 2.58, 24.19], [-8.35, 3.65, 45.09], [-8.35, 5.39, 43.7], [-6.77, 2.71, 43.8], [-8.35, 1.71, 42.74], [-6.77, 4.52, 42.61], [-8.35, 3.56, 41.56], [-6.77, 0.84, 41.59], [-6.77, 2.65, 40.04], [-8.35, 5.43, 40.02], [-6.77, 4.5, 38.45], [-8.35, 1.74, 38.45], [-6.77, 0.82, 37.35], [-8.35, 3.58, 37.35], [-6.77, 2.66, 36.25], [-8.35, 5.43, 36.25], [-8.35, 1.74, 34.68], [-6.77, 4.5, 34.68], [-8.35, 3.58, 33.11], [-6.77, 0.82, 33.11], [-8.35, 5.43, 32.01], [-6.77, 2.66, 32.01], [-8.35, 1.74, 30.91], [-6.77, 4.5, 30.91], [-6.76, 0.81, 29.34], [-8.35, 3.6, 29.33], [-6.76, 2.68, 27.76], [-8.34, 5.43, 27.77], [-6.77, 4.55, 26.61], [-8.35, 1.73, 26.73], [-6.81, 0.84, 25.59], [-8.34, 3.59, 25.56], [-6.77, 2.67, 24.31], [-11.51, 3.65, 45.09], [-11.51, 5.39, 43.7], [-9.93, 2.71, 43.8], [-11.52, 1.71, 42.74], [-9.93, 4.52, 42.61], [-11.51, 3.56, 41.56], [-9.93, 0.84, 41.59], [-9.93, 2.65, 40.04], [-11.51, 5.43, 40.02], [-9.93, 4.5, 38.45], [-11.51, 1.74, 38.45], [-9.93, 0.82, 37.35], [-11.51, 3.58, 37.35], [-9.93, 2.66, 36.25], [-11.51, 5.43, 36.25], [-11.51, 1.74, 34.68], [-9.93, 4.5, 34.68], [-11.51, 3.58, 33.11], [-9.93, 0.82, 33.11], [-11.51, 5.43, 32.01], [-9.93, 2.66, 32.01], [-11.51, 1.74, 30.91], [-9.93, 4.5, 30.91], [-9.93, 0.81, 29.35], [-11.52, 3.6, 29.33], [-9.93, 2.7, 27.78], [-11.52, 5.43, 27.77], [-9.93, 4.56, 26.63], [-11.52, 1.73, 26.73], [-9.94, 0.86, 25.64], [-11.52, 3.59, 25.56], [-9.93, 2.67, 24.35], [-14.67, 3.65, 45.09], [-14.68, 5.39, 43.7], [-13.09, 2.71, 43.8], [-14.68, 1.71, 42.74], [-13.1, 4.52, 42.61], [-14.68, 3.56, 41.56], [-13.09, 0.84, 41.59], [-13.1, 2.65, 40.04], [-14.68, 5.43, 40.02], [-13.1, 4.5, 38.45], [-14.68, 1.74, 38.45], [-13.1, 0.82, 37.35], [-14.68, 3.58, 37.35], [-13.1, 2.66, 36.25], [-14.68, 5.43, 36.25], [-14.68, 1.74, 34.68], [-13.1, 4.5, 34.68], [-14.68, 3.58, 33.11], [-13.1, 0.82, 33.11], [-14.68, 5.43, 32.01], [-13.1, 2.66, 32.01], [-14.68, 1.74, 30.91], [-13.1, 4.5, 30.91], [-13.11, 0.81, 29.34], [-14.68, 3.59, 29.31], [-13.11, 2.68, 27.76], [-14.69, 5.42, 27.74], [-13.1, 4.55, 26.62], [-14.68, 1.72, 26.69], [-13.06, 0.85, 25.6], [-14.7, 3.56, 25.54], [-13.1, 2.67, 24.32], [-2.02, 3.65, 45.09], [-2.03, 5.39, 43.7], [-0.45, 2.71, 43.8], [-2.03, 1.71, 42.74], [-0.45, 4.52, 42.61], [-2.03, 3.56, 41.56], [-0.45, 0.84, 41.59], [-0.45, 2.65, 40.04], [-2.03, 5.43, 40.02], [-0.45, 4.5, 38.45], [-2.03, 1.74, 38.45], [-0.45, 0.82, 37.35], [-2.03, 3.58, 37.35], [-0.45, 2.66, 36.25], [-2.03, 5.43, 36.25], [-2.03, 1.74, 34.68], [-0.45, 4.5, 34.68], [-2.03, 3.58, 33.11], [-0.45, 0.82, 33.11], [-2.03, 5.43, 32.01], [-0.45, 2.66, 32.01], [-2.03, 1.74, 30.91], [-0.45, 4.5, 30.91], [-0.46, 0.81, 29.32], [-2.03, 3.58, 29.3], [-0.46, 2.65, 27.73], [-2.03, 5.42, 27.72], [-0.45, 4.52, 26.59], [-2.03, 1.71, 26.65], [-0.42, 0.81, 25.53], [-2.03, 3.54, 25.53], [-0.45, 2.6, 24.2]], "largest_force_eV_per_A": 0.061}, "notes_on_the_results": {"warnings": ["Alone, the slab of NaScO₂ has states deep in its gap, as a face that isn't fully reconstructed does. Its bare levels, the dipole and the work may therefore be far from a real surface's, and so may the line-up where the crystals hardly bond."]}, "run_times": ["structure search with the learned potential PET-MAD and D3 (256 atoms): 478 s on 16 vCPUs (Intel Xeon).", "r²SCAN+rVV10 potentials and edges of a bulk crystal in our DFT code, 2 runs (4 atoms): 4 to 8 s each on 16 vCPUs (AMD EPYC).", "HSE06 band edges of a bulk crystal in our DFT code, 2 runs (4 atoms): 6 s each on 16 vCPUs (AMD EPYC).", "r²SCAN+rVV10 relaxation of a slab in our DFT code (256 atoms): 3,862 s on 16 vCPUs (AMD EPYC).", "r²SCAN+rVV10 relaxation of a slab in our DFT code, 3 runs (96 to 256 atoms): 92 to 1,284 s each on 16 vCPUs (AMD EPYC, Intel Xeon).", "r²SCAN+rVV10 single point of a slab in our DFT code, 3 runs (96 to 256 atoms): 46 to 409 s each on 16 vCPUs (AMD EPYC, Intel Xeon)."]}